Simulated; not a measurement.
{"formula": "Fr2MnSe2", "space_group": "Ibam", "property": "Bader charges", "method": {"name": "r²SCAN+rVV10, with Bader's analysis of the density", "program": "our DFT code", "known_error": "In our tests on over 100 crystals, our DFT code's and VASP's mean charges of an element differed by 0.01 e in the median, and by about 0.3 e at most, in perchlorates, where our DFT code's match a calculation with all the electrons."}, "notes": ["A Bader charge is not an oxidation state: in a salt it's usually smaller, and in an alloy it also counts how the atoms share the space.", "Our own script averages the atoms' charges, and gives any maximum of the density on a bond between two like atoms of a non-metal or metalloid to those atoms.", "The values leave out spin–orbit coupling.", "The remaining notes are on the crystal's structure and ground state.", "Nearly all the compounds of Fr from which the hull is built are copies of like elements' compounds, so a missing competing phase is likelier than usual.", "Without a U, the gap in r²SCAN+rVV10 of a compound with moments on an open d shell can be several times too narrow.", "r²SCAN+rVV10 can choose the wrong magnetic order, or give one to a crystal that really has none."], "structure": {"cell": {"a": 7.63, "b": 14.608, "c": 6.661}, "sites": [["Fr", "8j", 0.1627, 0.3496, 0], ["Mn", "4a", 0, 0, 0.25], ["Se", "8j", 0.1767, 0.0949, 0]], "relaxed_in": "r²SCAN+rVV10", "starting_structure": "a guess, made by putting other elements into another crystal's structure, with its cell estimated from like compounds, by learned potentials and a fit to DFT's volumes"}, "values": {"mean_charges_e": {"Fr": 0.77, "Mn": 1.04, "Se": -1.29}, "mean_basin_volumes_Å3": {"Fr": 44.3, "Mn": 14.2, "Se": 41.1}}, "ground_state": {"method": "r²SCAN+rVV10", "program": "our DFT code", "energy_above_hull_meV_per_atom": 0, "magnetic_order": "antiferromagnetic"}, "run_times": {"this_property": ["Our DFT code, r²SCAN+rVV10 single point with Bader charges (20 atoms, 60 k-points, spin-polarised): 2.4 min on 16 vCPUs (Intel Xeon)."]}}